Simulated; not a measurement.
{"formula": "MgNi4B4", "space_group": "P4_2/n", "property": "plasma frequency and Fermi velocity", "method": {"name": "r²SCAN", "program": "The DFT code and BoltzTraP2 26.3.1", "known_error": "In our tests on 28 metals, its plasma frequencies missed the measured ones by 13% in the median and were mostly too high, most of all in the magnets Fe and FeSn, at 1.7 and 2.6 times the measured."}, "notes": ["BoltzTraP2 interpolated the bands from 1174 irreducible k-points. The sums over the Fermi surface are at 300 K, without spin–orbit coupling. The plasma frequency is Drude's, unscreened. All electrons are taken to have one mean free path λ, which isn't calculated. Correlations that make electrons heavier are left out."], "structure": {"origin_choice": 2, "cell": {"a": 6.719, "c": 3.927}, "sites": [["Mg", "2a", 0.25, 0.25, 0.25], ["Ni", "8g", 0.1171, 0.6208, 0.1276], ["B", "8g", 0.066, 0.9256, 0.1351]], "relaxed_in": "r²SCAN", "starting_structure": "a guess, made by putting other elements into a known structure and scaling its cell"}, "values": {"plasma_frequency_eV": 3.69, "rms_fermi_velocity_1e5_m_per_s": 3.25, "resistivity_times_mean_free_path_1e-16_ohm_m2": 13.0, "lowest_plasma_frequency_eV": 3.27, "highest_plasma_frequency_eV": 4.4, "resistivity_times_mean_free_path_along_best_axis_1e-16_ohm_m2": 10.1, "resistivity_times_mean_free_path_along_worst_axis_1e-16_ohm_m2": 15.2}, "ground_state": {"method": "r²SCAN", "program": "dft", "energy_above_hull_meV_per_atom": 102, "magnetic_order": "none"}, "notes_on_the_results": {"notes": ["The plasma frequency is 3.27 eV in the ab plane and 4.40 along c, with a root mean square of 3.69. On their own k-mesh, these sums have 0.48 states per eV and atom at the Fermi level.", "The resistivity times λ is 15.2 × 10⁻¹⁶ Ω m² in the ab plane and 10.1 along c, with a harmonic mean of 13.0."]}, "run_times": {"this_property": ["r²SCAN single point with band energies, 8 runs (18 atoms, 224 k-points): from 6 s (bands at 63 k-points) to 61 s (bands at 587 k-points) on 16 vCPUs, summing to 3.1 min.", "BoltzTraP2, band interpolation and Boltzmann transport, 4 runs (18 atoms, 9 bands): from 3 s (63 irreducible k-points) to 8 s (1,174 irreducible k-points) on 4 vCPUs (AMD EPYC), summing to 18 s.", "Together these used 52 vCPU-minutes."]}}